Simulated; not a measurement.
{"material": "F-43m AlAs(110) on Fd-3m Y₂Ti₂O₇(110)", "family": "junctions of semiconductors and insulators", "design": {"substrate": "Y2Ti2O7", "film": "AlAs", "fit": 1}, "method": "One abrupt interface between two stoichiometric slabs in vacuum, at 0 K, with the film strained to the substrate. Indices are on the axes of each space group's standard setting. Each crystal was relaxed beforehand in r²SCAN+rVV10 in VASP. The learned potential PET-MAD ranked its faces and endings, and with D3 chose the arrangement, and but for magnetic metals and some other magnets set the film's thinning and inner displacements and each slab's far face, which DFT holds as they are. r²SCAN+rVV10 in our DFT code (PAW, 480 eV, dipole correction) relaxed up to 6 Å on each side of the interface, and the same atoms of each slab alone, for up to three pairs of endings. The values are those of the pair with the highest work of separation less the cost of its two cuts, which is the potential's less what the bare slabs gain in DFT. Band edges are those of the unstrained bulk crystals in HSE06, plus any spin–orbit shift from r²SCAN in VASP, lined up by the atoms' potentials in each slab's middle, and followed to the interface along any field there.", "check_against_measurements": {"summary": "The valence offsets were compared with published measurements on 103 pairs, whatever face was measured, and the conduction offsets on 40, many of them derived from measured gaps. They were 0.91 and 0.93 eV off (root mean square). Half of the valence offsets were within 0.38 eV, but 19 missed by over 1 eV, and the worst by 3.9 eV. Sorted afterwards, those with a face that is said to be made neutral by a partly filled plane, or with a warning of a field, did no better than predicting no change, and those with a gap of over 6 eV were about 1.2 eV off. The work and the dipole are unchecked. About a fifth of the library was added after this comparison: most of its magnets, ordered alloys and semimetals, every crystal of over 24 atoms, and those with Pr, Nd or a noble gas.", "properties": {"valence offset": {"bar": "missed, with a mean error in a change of 0.92 eV, against a bar of 0.35 and 1.76 for predicting no change", "least_change_taken_as_resolved": "0.95 eV"}, "conduction offset": {"bar": "missed, with a mean error in a change of 0.70 eV, against a bar of 0.35 and 1.42 for predicting no change", "least_change_taken_as_resolved": "0.95 eV"}}}, "known_limit": "Our DFT code often warns that a k-mesh, which is shifted off Γ, lacks the crystal's symmetry. For 107 bulk crystals with that warning, the HSE06 gaps were within 0.1 eV of VASP's. Its effect on the slabs is untested.", "warnings": ["Nothing tests how far the two crystals would react in time, or whether this interface could be grown. Other faces, endings or oxygen contents can give very different values."], "caution": "Some of these results are doubtful; see the notes after them.", "substrate": {"formula": "Y2Ti2O7", "space_group": "Fd-3m", "lattice_lengths_A": [10.079, 10.079, 10.079], "face": "(110)", "cells_in_the_ending": 1, "outer_planes_before_relaxing": "O₂, YTi at 0.3 Å, O₂ at 0.6 Å, Y₂Ti₂O₆ at 2.1 Å (the cut goes through a plane of O₄, and leaves it partly filled, with O₂)", "on_the_relaxed_bare_face": "each element's outermost atom lies at a depth of 0.0 Å for O, 0.3 Å for Y and 0.3 Å for Ti", "hse06_gap_eV": 4.5, "r2scan_rvv10_gap_without_spin_orbit_coupling_eV": 3.29, "spin_orbit_coupling_included": true, "bare_ionisation_energy_eV": 7.03, "bare_electron_affinity_eV": 2.53}, "film": {"formula": "AlAs", "space_group": "F-43m", "lattice_lengths_A": [5.667, 5.667, 5.667], "face": "(110)", "cells_in_the_ending": 1, "outer_planes_before_relaxing": "AlAs, AlAs at 2.0 Å", "on_the_relaxed_bare_face": "each element's outermost atom lies at a depth of 0.0 Å for As and 0.7 Å for Al", "note": "The lattice lengths are the unstrained crystal's, and the bare levels the strained film's.", "hse06_gap_eV": 1.98, "r2scan_rvv10_gap_without_spin_orbit_coupling_eV": 1.76, "spin_orbit_coupling_included": true, "bare_ionisation_energy_eV": 5.85, "bare_electron_affinity_eV": 3.87}, "fit": "3 cells of AlAs(110) on 1 of Y₂Ti₂O₇(110), with [1-1-2] along [1-10], in 71.8 Å² and 186 atoms; the film is strained by +2.7% and +2.7% in the plane and −1.4% along its normal", "values": {"valence_offset_eV": 1.43, "conduction_offset_eV": -1.1, "work_of_separation_J_per_m2": 0.65, "shortest_distance_across_A": 1.74, "interface_dipole_eV": 0.25, "alignment": "straddling (type I), with the lower conduction edge in AlAs and the higher valence edge in AlAs"}, "standard_errors": {}, "definitions": {"valence_offset_eV": "The film's valence edge less the substrate's.", "conduction_offset_eV": "The film's conduction edge less the substrate's.", "work_of_separation_J_per_m2": "The energy to part the interface into two relaxed slabs, with the film still strained.", "shortest_distance_across_A": "The shortest distance between an atom of the substrate and one of the film.", "interface_dipole_eV": "How far joining raises the film's levels against the substrate's, from where a common vacuum level puts them."}, "search": ["the learned potential PET-MAD, with D3's dispersion, relaxed 32 placings, and has a work of separation of 1.00 J/m² for this one", "Y₂Ti₂O₇ ends, before relaxing and in one cell of its face, in O₂, YTi at 0.3 Å, O₂ at 0.6 Å, Y₂Ti₂O₆ at 2.1 Å (the cut goes through a plane of O₄, and leaves it partly filled, with O₂)", "AlAs ends, before relaxing and in one cell of its face, in AlAs, AlAs at 2.0 Å"], "other_endings": [], "bonding": "shortest distance across 1.74 Å (Al–O, the film's atom first); contacts within 1.17 times their covalent radii and 0.7 Å of both atoms' shortest: Al–O 2.8 per nm² at 1.74–1.80 Å, As–O 1.4 per nm² at 1.85 Å, As–Y 1.4 per nm² at 3.03 Å", "structure": {"cell_A": [[7.127, 0.0, 0.0], [0.0, 10.079, 0.0], [0.0, 0.0, 53.76]], "symbols": "O O Y Ti O O Y Y Ti Ti O O O O O O O O O O Y Y Ti Ti O O O O Y Y Ti Ti O O O O O O O O O O Y Y Ti Ti O O O O Y Y Ti Ti O O O O O O O O O O Y Y Ti Ti O O O O Y Y Ti Ti O O O O O O O O O O Y Y Ti Ti O O O O Y Y Ti Ti O O O O O O O O O O Y Y Ti Ti O O O O Y Y Ti Ti O O O O O O O O Y Ti O O Al As Al As Al As Al As Al As Al As Al As Al As Al As Al As Al As Al As Al As Al As Al As Al As Al As Al As Al As Al As Al As Al As Al As Al As Al As Al As Al As", "substrate_atoms": 132, "positions_from_the_learned_potential_A": [[2.0, 2.58, 7.24], [5.12, 2.58, 7.24], [7.13, 4.03, 7.56], [3.56, 3.56, 7.59], [4.97, 5.07, 7.77], [2.16, 5.07, 7.77], [5.33, 1.36, 9.21], [1.79, 1.36, 9.21], [5.26, 6.15, 9.26], [1.87, 6.15, 9.26], [7.13, 2.78, 9.25], [3.56, 0.15, 9.18], [3.56, 7.02, 9.17], [0.0, 5.93, 8.86], [3.56, 3.02, 9.31], [7.13, 9.93, 9.13], [5.13, 5.03, 10.69], [5.68, 7.64, 10.53], [1.45, 7.65, 10.53], [2.0, 5.03, 10.7], [3.56, 8.76, 10.71], [0.0, 3.65, 11.21], [3.56, 3.73, 11.17], [7.13, 8.95, 10.69], [2.12, 2.55, 11.37], [1.44, 0.04, 11.33], [5.68, 0.04, 11.32], [5.01, 2.55, 11.37], [1.72, 6.45, 12.77], [5.4, 6.45, 12.77], [1.8, 1.18, 12.8], [5.35, 1.18, 12.8], [3.56, 7.64, 12.71], [7.13, 5.1, 12.82], [0.0, 2.08, 12.82], [3.57, 0.52, 12.84], [7.13, 8.04, 12.77], [3.56, 4.65, 12.77], [1.46, 0.0, 14.25], [2.1, 2.52, 14.25], [5.02, 2.52, 14.25], [5.67, 0.0, 14.25], [7.13, 3.78, 14.57], [3.56, 8.82, 14.57], [0.0, 8.82, 14.57], [3.56, 3.78, 14.57], [5.67, 7.56, 14.89], [5.02, 5.04, 14.89], [2.1, 5.04, 14.89], [1.46, 7.56, 14.89], [5.35, 1.26, 16.35], [1.78, 1.26, 16.35], [5.35, 6.3, 16.35], [1.78, 6.3, 16.35], [7.13, 2.52, 16.35], [3.56, 0.0, 16.35], [3.56, 7.11, 16.35], [0.0, 5.49, 16.35], [3.56, 2.97, 16.35], [0.0, 9.63, 16.35], [5.02, 5.04, 17.81], [5.67, 7.56, 17.81], [1.46, 7.56, 17.81], [2.1, 5.04, 17.81], [3.56, 8.82, 18.13], [0.0, 3.78, 18.13], [3.56, 3.78, 18.13], [0.0, 8.82, 18.13], [2.1, 2.52, 18.45], [1.46, 0.0, 18.45], [5.67, 0.0, 18.45], [5.02, 2.52, 18.45], [1.78, 6.3, 19.92], [5.35, 6.3, 19.92], [1.78, 1.26, 19.92], [5.35, 1.26, 19.92], [3.56, 7.56, 19.92], [0.0, 5.04, 19.92], [0.0, 2.07, 19.92], [3.56, 0.45, 19.92], [0.0, 8.01, 19.92], [3.56, 4.59, 19.92], [1.46, 0.0, 21.38], [2.1, 2.52, 21.38], [5.02, 2.52, 21.38], [5.67, 0.0, 21.38], [0.0, 3.78, 21.7], [3.56, 8.82, 21.7], [0.0, 8.82, 21.7], [3.56, 3.78, 21.7], [5.67, 7.56, 22.02], [5.02, 5.04, 22.02], [2.1, 5.04, 22.02], [1.46, 7.56, 22.02], [5.33, 1.33, 23.34], [1.85, 1.39, 23.4], [5.37, 6.25, 23.41], [1.79, 6.26, 23.41], [0.0, 2.57, 23.56], [3.58, 0.04, 23.46], [3.55, 7.12, 23.49], [7.13, 5.56, 23.45], [3.59, 2.98, 23.53], [7.1, 9.66, 23.51], [5.02, 5.06, 24.94], [5.66, 7.58, 24.94], [1.43, 7.57, 24.96], [2.08, 5.05, 24.96], [3.56, 8.73, 25.12], [7.12, 3.72, 25.51], [3.56, 3.96, 25.48], [7.12, 8.74, 25.11], [2.14, 2.58, 25.73], [1.56, 10.07, 25.52], [5.62, 0.0, 25.61], [5.02, 2.61, 25.86], [1.77, 6.31, 26.98], [5.3, 6.36, 26.97], [1.76, 1.15, 26.87], [5.44, 1.19, 26.94], [3.51, 7.77, 27.04], [7.08, 5.19, 27.04], [0.05, 1.94, 27.1], [3.6, 0.69, 27.3], [7.06, 8.07, 27.05], [3.55, 4.88, 27.11], [1.38, 10.02, 28.39], [5.83, 0.18, 28.81], [3.45, 9.07, 28.79], [0.07, 8.8, 28.67], [5.34, 7.57, 29.09], [1.59, 7.55, 29.15], [3.15, 3.46, 45.86], [1.03, 4.48, 46.52], [7.07, 3.71, 44.46], [4.72, 4.57, 44.37], [3.49, 3.7, 42.39], [1.12, 4.55, 42.42], [7.06, 3.71, 40.43], [4.71, 4.56, 40.43], [3.49, 3.71, 38.46], [1.14, 4.56, 38.46], [7.06, 3.71, 36.48], [4.71, 4.56, 36.48], [3.49, 3.7, 34.55], [1.14, 4.55, 34.48], [0.0, 3.72, 32.45], [4.75, 4.55, 32.55], [3.1, 3.6, 31.07], [0.99, 4.41, 30.31], [5.52, 0.1, 45.86], [3.4, 1.12, 46.52], [2.31, 0.35, 44.46], [7.09, 1.21, 44.37], [5.86, 0.34, 42.39], [3.5, 1.19, 42.42], [2.31, 0.35, 40.43], [7.08, 1.2, 40.43], [5.87, 0.35, 38.46], [3.52, 1.2, 38.46], [2.31, 0.35, 36.48], [7.08, 1.2, 36.48], [5.88, 0.38, 34.49], [3.52, 1.2, 34.54], [2.32, 0.36, 32.58], [7.11, 1.22, 32.48], [5.71, 0.47, 30.62], [3.42, 1.26, 30.62], [0.77, 6.82, 45.86], [5.78, 7.84, 46.52], [4.69, 7.07, 44.46], [2.34, 7.93, 44.37], [1.11, 7.06, 42.39], [5.88, 7.91, 42.42], [4.68, 7.06, 40.43], [2.33, 7.92, 40.43], [1.12, 7.06, 38.46], [5.89, 7.92, 38.46], [4.68, 7.06, 36.48], [2.33, 7.92, 36.48], [1.13, 7.04, 34.54], [5.92, 7.95, 34.5], [4.59, 6.99, 32.7], [2.33, 7.92, 32.54], [1.17, 6.79, 30.71], [5.95, 7.93, 30.84]], "relaxed_positions_A": [[2.0, 2.58, 7.24], [5.12, 2.58, 7.24], [7.13, 4.03, 7.56], [3.56, 3.56, 7.59], [4.97, 5.07, 7.77], [2.16, 5.07, 7.77], [5.33, 1.36, 9.21], [1.79, 1.36, 9.21], [5.26, 6.15, 9.26], [1.87, 6.15, 9.26], [7.13, 2.78, 9.25], [3.56, 0.15, 9.18], [3.56, 7.02, 9.17], [0.0, 5.93, 8.86], [3.56, 3.02, 9.31], [7.13, 9.93, 9.13], [5.13, 5.03, 10.69], [5.68, 7.64, 10.53], [1.45, 7.65, 10.53], [2.0, 5.03, 10.7], [3.56, 8.76, 10.71], [0.0, 3.65, 11.21], [3.56, 3.73, 11.17], [7.13, 8.95, 10.69], [2.12, 2.55, 11.37], [1.44, 0.04, 11.33], [5.68, 0.04, 11.32], [5.01, 2.55, 11.37], [1.72, 6.45, 12.77], [5.4, 6.45, 12.77], [1.8, 1.18, 12.8], [5.35, 1.18, 12.8], [3.56, 7.64, 12.71], [7.13, 5.1, 12.82], [0.0, 2.08, 12.82], [3.57, 0.52, 12.84], [7.13, 8.04, 12.77], [3.56, 4.65, 12.77], [1.46, 0.0, 14.25], [2.1, 2.52, 14.25], [5.02, 2.52, 14.25], [5.67, 0.0, 14.25], [7.13, 3.78, 14.57], [3.56, 8.82, 14.57], [0.0, 8.82, 14.57], [3.56, 3.78, 14.57], [5.67, 7.56, 14.89], [5.02, 5.04, 14.89], [2.1, 5.04, 14.89], [1.46, 7.56, 14.89], [5.35, 1.26, 16.35], [1.78, 1.26, 16.35], [5.35, 6.3, 16.35], [1.78, 6.3, 16.35], [7.13, 2.52, 16.35], [3.56, 0.0, 16.35], [3.56, 7.11, 16.35], [0.0, 5.49, 16.35], [3.56, 2.97, 16.35], [0.0, 9.63, 16.35], [5.02, 5.04, 17.81], [5.67, 7.56, 17.81], [1.46, 7.56, 17.81], [2.1, 5.04, 17.81], [3.56, 8.82, 18.13], [0.0, 3.78, 18.13], [3.56, 3.78, 18.13], [0.0, 8.82, 18.13], [2.1, 2.52, 18.45], [1.46, 0.0, 18.45], [5.67, 0.0, 18.45], [5.02, 2.52, 18.45], [1.78, 6.3, 19.92], [5.35, 6.3, 19.92], [1.78, 1.26, 19.92], [5.35, 1.26, 19.92], [3.56, 7.56, 19.92], [0.0, 5.04, 19.92], [0.0, 2.07, 19.92], [3.56, 0.45, 19.92], [0.0, 8.01, 19.92], [3.56, 4.59, 19.92], [1.46, 0.0, 21.38], [2.1, 2.52, 21.38], [5.02, 2.52, 21.38], [5.67, 0.0, 21.38], [0.0, 3.78, 21.7], [3.56, 8.82, 21.7], [0.0, 8.82, 21.7], [3.56, 3.78, 21.7], [5.67, 7.56, 22.02], [5.02, 5.04, 22.02], [2.1, 5.04, 22.02], [1.46, 7.56, 22.02], [5.31, 1.33, 23.42], [1.83, 1.35, 23.42], [5.38, 6.27, 23.45], [1.76, 6.29, 23.47], [0.01, 2.55, 23.52], [3.56, 0.03, 23.41], [3.56, 7.1, 23.45], [7.13, 5.53, 23.45], [3.57, 2.98, 23.49], [7.12, 9.62, 23.49], [5.02, 5.02, 24.93], [5.66, 7.55, 24.92], [1.45, 7.55, 24.93], [2.11, 5.02, 24.93], [3.56, 8.69, 25.08], [7.14, 3.69, 25.47], [3.56, 3.86, 25.48], [7.1, 8.88, 25.28], [2.12, 2.53, 25.69], [1.62, 10.05, 25.43], [5.5, -0.02, 25.43], [5.06, 2.53, 25.71], [1.78, 6.28, 26.91], [5.32, 6.28, 26.87], [1.65, 1.08, 26.87], [5.48, 1.1, 26.89], [3.56, 7.72, 27.02], [7.11, 5.12, 27.03], [0.03, 2.03, 27.07], [3.62, 0.63, 27.24], [7.1, 7.85, 26.99], [3.57, 4.78, 27.1], [1.45, 10.1, 28.49], [5.8, 0.29, 28.82], [3.43, 9.05, 28.72], [0.01, 8.96, 28.42], [5.4, 7.7, 29.09], [1.64, 7.57, 29.06], [3.14, 3.53, 45.85], [1.02, 4.55, 46.51], [7.06, 3.78, 44.45], [4.71, 4.64, 44.36], [3.48, 3.77, 42.38], [1.12, 4.62, 42.41], [7.06, 3.78, 40.42], [4.7, 4.63, 40.42], [3.49, 3.78, 38.45], [1.14, 4.63, 38.45], [7.06, 3.78, 36.47], [4.7, 4.63, 36.47], [3.48, 3.77, 34.51], [1.12, 4.63, 34.48], [-0.02, 3.79, 32.44], [4.72, 4.63, 32.52], [3.1, 3.64, 31.0], [0.97, 4.48, 30.33], [5.52, 0.17, 45.85], [3.4, 1.19, 46.51], [2.31, 0.42, 44.45], [7.09, 1.28, 44.36], [5.86, 0.41, 42.38], [3.5, 1.26, 42.41], [2.3, 0.42, 40.42], [7.08, 1.27, 40.42], [5.87, 0.42, 38.45], [3.52, 1.27, 38.45], [2.3, 0.42, 36.47], [7.08, 1.27, 36.47], [5.87, 0.44, 34.47], [3.52, 1.27, 34.53], [2.31, 0.44, 32.56], [7.11, 1.3, 32.49], [5.72, 0.52, 30.6], [3.45, 1.32, 30.62], [0.77, 6.89, 45.85], [5.77, 7.91, 46.51], [4.69, 7.14, 44.45], [2.34, 8.0, 44.36], [1.11, 7.13, 42.38], [5.87, 7.98, 42.41], [4.68, 7.14, 40.42], [2.33, 7.99, 40.42], [1.12, 7.14, 38.45], [5.89, 7.99, 38.45], [4.68, 7.14, 36.47], [2.33, 7.99, 36.47], [1.12, 7.12, 34.5], [5.9, 8.01, 34.49], [4.59, 7.09, 32.62], [2.31, 8.0, 32.51], [1.15, 6.9, 30.6], [5.99, 8.03, 30.82]], "largest_force_eV_per_A": 0.056}, "notes_on_the_results": {"warnings": ["Y₂Ti₂O₇'s bare levels, and so the dipole, are those of its partly filled plane, and may be far from a real surface's. So may the line-up, where the crystals hardly bond."]}, "run_times": ["structure search with the learned potential PET-MAD and D3 (186 atoms): 604 s on 16 vCPUs (AMD EPYC).", "r²SCAN+rVV10 potentials and edges of a bulk crystal in our DFT code, 2 runs (2 to 22 atoms): 4 to 8 s each on 16 vCPUs (AMD EPYC).", "HSE06 band edges of a bulk crystal in our DFT code (22 atoms): 8 s on 60 vCPUs (AMD EPYC).", "HSE06 band edges of a bulk crystal in our DFT code (2 atoms): 6 s on 16 vCPUs (AMD EPYC).", "r²SCAN+rVV10 relaxation of a slab in our DFT code, 4 runs (54 to 186 atoms): 29 to 1,704 s each on 16 vCPUs (AMD EPYC).", "r²SCAN+rVV10 single point of a slab in our DFT code, 3 runs (54 to 186 atoms): 27 to 181 s each on 16 vCPUs (AMD EPYC)."]}